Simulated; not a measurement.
{"formula": "CaPdGa2Al4", "space_group": "P4/mmm", "property": "orbital make-up of the electronic states", "method": {"name": "r²SCAN, with Löwdin's projections of the states", "program": "our DFT code", "known_error": "In our tests on 61 crystals, our DFT code and VASP agreed within 0.05 eV on a centre and 1 point on a share nine times in ten, but another choice of orbitals often changes a share by 10 to 60% of itself, and typically moves a centre by 0.1 eV, or by 0.3 for an early metal's d and 0.7 for a metal's p."}, "notes": ["Our DFT code projects the states on free atoms' orbitals, made orthogonal by Löwdin's method, and our own script averages over energy, so counts and shares are approximate.", "A shell's centre is the mean energy of the middle 80% of its filled states, over all its element's atoms, and its marks are the means around their 10% and 90% points. Its count includes its share of the bonds, so a formally empty shell has one too.", "Energies are from the Fermi level, and states are counted down to −12 eV, or −17 for Ga 4s, Ga 4p and Al 3p. A shell may have gaps between its marks, so its centre is a mean and needn't be a level. Weight in a distant band can pull a mark far out, and the centre too.", "Densities of states are of both spins, and are converged to about 5%, except beside narrow peaks and in dips. Those at the Fermi level are averaged over about 0.1 eV, so beside a steep edge they take in its tail.", "The rest of the states lies in shells that aren't named, such as most elements' outer s, or in no orbital, as between the atoms. Most metals' empty p shells aren't projected on, so their neighbours' counts and shares take in part of that weight.", "The empty d shell of Ca is projected on for the shares, and not for the counts.", "The d shell of Ca is wide enough to take in part of the neighbours' states, so its weight at the Fermi level can be too high."], "values": {"filled_shells": {"Pd 4d": {"electrons_per_atom": 9.3, "centre_eV": -4.61, "lower_mark_eV": -5.8, "upper_mark_eV": -3.0}, "Ga 4s": {"electrons_per_atom": 1.1, "centre_eV": -7.14, "lower_mark_eV": -9.6, "upper_mark_eV": -3.2}, "Ga 4p": {"electrons_per_atom": 2.7, "centre_eV": -3.02, "lower_mark_eV": -7.0, "upper_mark_eV": -0.8}, "Al 3p": {"electrons_per_atom": 2.1, "centre_eV": -3.71, "lower_mark_eV": -8.1, "upper_mark_eV": -0.8}}, "states_at_the_fermi_level_per_eV_per_atom": 0.28, "mean_states_per_eV_per_atom_in_ranges_from_the_fermi_level": {"−1.5 to 0 eV": 0.32, "−0.3 to 0 eV": 0.25, "0 to 0.3 eV": 0.27, "0 to 1.5 eV": 0.21}, "shares_at_the_fermi_level_percent": {"Al 3p": 47, "Ga 4p": 24, "Ca 3d": 12, "Pd 4d": 3, "Ga 4s": 2, "the rest": 12}, "states_at_the_fermi_level_per_eV_per_atom_of_its_element": {"Ca 3d": 0.25, "Pd 4d": 0.067, "Ga 4s": 0.023, "Ga 4p": 0.27, "Al 3p": 0.26}}, "structure": {"cell": {"a": 4.201, "c": 8.409}, "sites": [["Ca", "1a", 0, 0, 0], ["Pd", "1b", 0, 0, 0.5], ["Ga", "2h", 0.5, 0.5, 0.1456], ["Al", "4i", 0, 0.5, 0.3288]], "relaxed_in": "r²SCAN", "starting_structure": "a guess, made by putting other elements into another crystal's structure, and relaxing or resizing it with learned potentials"}, "ground_state": {"method": "r²SCAN", "program": "our DFT code", "energy_above_hull_meV_per_atom": 0, "magnetic_order": "none"}, "notes_on_the_results": {"notes": ["Within 1.5 eV of the Fermi level the density of states, per eV and atom and averaged over about 0.1 eV, is highest (0.43) at the lower end of that range. Within 1.5 eV of the Fermi level it is lowest (0.14) at +0.75 eV."]}, "run_times": {"this_property": ["Our DFT code, r²SCAN single point with density of states, 2 runs (8 atoms, 405 k-points, 2,048-point k-mesh for the density of states): 11 to 19 s each on 16 vCPUs (AMD EPYC).", "Of these, the runs added for the analysis of the shells (methods run: r²SCAN) used 2.9 vCPU-minutes.", "Of these, the runs added for the analysis of the Fermi level (methods run: r²SCAN) used 5.1 vCPU-minutes.", "A calculation may also rest on runs that weren't added for it."]}}